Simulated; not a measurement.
{"property": "local vibrational modes of a defect", "host": "polar orthorhombic HfO₂", "formula": "HfO2", "defect": "Ta on a site of Hf paired with an interstitial H", "symbol": "Ta_Hf–H_i", "charge": "-2", "space_group_of_the_host": "Pca2_1", "series": ["Local modes of an interstitial H paired with another defect, in polar orthorhombic HfO₂", "Local modes of Ta_Hf–H_i in polar orthorhombic HfO₂, by charge", "Local modes of Ta_Hf–H_i(-2) across hosts"], "method": "Every value is calculated by DFT, and not measured, in the plane-wave PAW program VASP 6.6.1, and is in the meta-GGA r²SCAN unless it's under another method's name. The cell has 96 sites, on the lattice of r²SCAN in our DFT code, with one mean-value k-point, a cutoff of 500 eV and the PAW files H_GW, Hf_sv_GW, O_GW_new and Ta_sv_GW. Its charge has a uniform background, and its forces no correction for that. Each run began with a rough one in PBEsol, from neutral atoms, whose mismatch in charge can set off a BRMIX warning there. The form and spin that it starts from were the lowest at this charge in HSE06, in a search of many sites, shapes and spins in our DFT code, on an earlier build, in which this charge is stable for some Fermi levels. That leaves out states whose carrier spreads into the host's bands. Such a search misses a lower form in about 4% of cases. r²SCAN relaxed that start, and moved the light atom (H#1) by ±0.02 Å along three axes. The other force constants began as the perfect supercell's in r²SCAN, with guessed springs for new bonds. Those that a local mode needs were then calculated, by further moves along it, until at least 95% of it lay along calculated moves. That analysis is by our own code. To compare methods, the screened hybrid HSE06 and the GGAs PBEsol and RPBE were each set to relax the defect in that cell, and to move it there along the highest of those modes, up to three (only the highest of a degenerate set), allowing for a small change in their shape. All keep that one lattice. Each method's own would change its values. There is no dispersion term, spin–orbit coupling, temperature or zero-point expansion of the lattice.", "lab_check": "For modes of H, r²SCAN passed a check against 43 measured lines, mostly stretches, in Si, Ge, III–V and II–VI compounds and oxides. Taking the anharmonic fundamental where one is given, it was 3.3% off on average and 12% at worst, and its changes between defects in one host were 15% off, with the right sign in all 61 that were over 3%. Ten of those stretches have only a harmonic value, which was 5% too high on average. With the same anharmonic shifts, HSE06 was about 4% off (mostly too high), PBEsol 6% (mostly too low) and RPBE 3%. Over both H and heavier atoms, 45 isotope shifts were 4.6% off. Most of the measured lines were read in abstracts, reviews and tables, and no mode in a gap of the host's bands was among them.", "known_error": "In 95 defects in oxides, nitrides and other crystals with wide gaps, a cell of about twice this size changed local modes by 0.5% on average and 2.6% at most, but for one that relaxed otherwise. A 2×2×2 k-mesh changed those of about 120 defects by 0.2% on average and 3% at most. Harder PAW files at 950 eV changed 115 defects' modes by 0.5% on average and 7% at most. Moving every atom changed three defects' by at most 0.2%. A mode near a band's edge can count as local in one cell and not in another, and one can be missed if it's weakly localised, above all in a gap, or if it lies mostly on a displaced neighbour. Under 1,000 cm⁻¹ HSE06's values, which come from its forces, are now and then rough. ", "definitions": "A local mode here lies outside the perfect crystal's phonon bands (over 1% above their top, or in a gap and 2.5% clear of them), and has at least 30% of its kinetic energy on the light atoms and their neighbours. The defect's other atoms may have modes of their own, which are given apart, and only where they were calculated and lie over 2% above the bands. The point group is that of the atoms within about 3 Å of the defect, to 0.05 Å. Modes that it makes degenerate are given as one, at their mean, since the cell's shape and its k-points can split them, and can lower the point group too. Wavenumbers are harmonic unless they're called anharmonic, and are for each element's commonest isotope. Whether a mode shows in infrared absorption or Raman scattering isn't calculated. A light atom's force constants and own wavenumbers are with every other atom held, along its three principal axes, and aren't lines of a spectrum. Its quartiles are those of the wavenumbers among which its kinetic energy along that axis is shared once all atoms move. Inside the host's bands these are rough, since they rest mostly on the perfect crystal's force constants, and are no sharp lines. A small v is a vacancy.", "notes": ["In the search this charge was stable over less than 0.15 eV of Fermi levels in HSE06, so it may not occur in equilibrium."], "structure_in_r²SCAN": {"shape": "One Ta lies 0.53 Å from a 7-fold site of Hf, with 1 H at 1.78 Å and 6 O at 2.05 to 2.26 Å. One H lies between the sites, with 1 Ta at 1.78 Å, 4 O at 2.06 to 2.23 Å and 2 Hf at 2.10 to 2.14 Å. Those two atoms are 1.78 Å apart. Of the host's other atoms, these have drawn together: O–Hf from 3.42 to 2.74 Å.", "point_group": "C1", "atoms_Å": {"H#1": "0.000 0.000 0.000", "Ta#2": "-0.214 -1.710 -0.437", "O#3": "0.712 1.841 0.601", "Hf#4": "1.934 0.579 -0.567", "O#5": "-0.264 -1.282 1.677", "Hf#6": "-0.889 0.679 1.826", "O#7": "-1.535 -0.426 -1.512"}, "largest_force_left_eV/Å": 0.01}, "electrons_in_r²SCAN": {"net_spin_μB": 0, "least_gap_within_one_spin_at_the_k_point_eV": 1.33, "energies_of_other_net_spins_above_it_unrelaxed_eV": {"2 μB": 0.7}}, "top_of_the_host's_phonon_bands_in_r²SCAN": "786 cm⁻¹, from the force constants of a perfect cell of 144 sites. Those lack the long-range field of the longest longitudinal optical waves, which may lie higher, or in a gap. Without that field a gap among the optical bands can also close, and a mode in it then isn't listed.", "local_modes": [{"r²SCAN_wavenumber_cm⁻¹": 1901, "degeneracy": 1, "lies": "142% above the host's phonon bands", "shares_of_its_kinetic_energy": {"H#1": 0.99}, "moves_for_a_longest_of_1": {"H#1": "-0.23 -0.94 -0.26"}, "changes_of_bonds_with_those_moves": {"H#1–Ta#2": -1.0, "H#1–O#3": 1.01, "H#1–Hf#4": 0.4, "H#1–O#5": -0.39, "H#1–Hf#6": 0.43, "H#1–O#7": -0.52}, "isotopes_in_r²SCAN": [{"change": "D in place of H at H#1", "wavenumber_cm⁻¹": 1352, "shift_cm⁻¹": -548.8, "ratio_of_H's_to_D's": 1.406}], "by_method_cm⁻¹": {"r²SCAN": 1901, "HSE06": 1888, "PBEsol": 1847, "RPBE": 1891}, "methods'_range_as_%_of_their_mean": 2.9}, {"r²SCAN_wavenumber_cm⁻¹": 1333, "degeneracy": 1, "lies": "69% above the host's phonon bands", "shares_of_its_kinetic_energy": {"H#1": 0.96, "O#5": 0.02}, "moves_for_a_longest_of_1": {"H#1": "0.30 0.19 -0.93"}, "changes_of_bonds_with_those_moves": {"H#1–Hf#4": -0.58, "H#1–O#5": 0.92, "H#1–Hf#6": 0.86, "H#1–O#7": -0.4}, "isotopes_in_r²SCAN": [{"change": "D in place of H at H#1", "wavenumber_cm⁻¹": 968, "shift_cm⁻¹": -364.7, "ratio_of_H's_to_D's": 1.377}], "by_method_cm⁻¹": {"r²SCAN": 1333, "HSE06": 1334, "PBEsol": 1288, "RPBE": 1307}, "methods'_range_as_%_of_their_mean": 3.5}, {"r²SCAN_wavenumber_cm⁻¹": 879, "degeneracy": 1, "lies": "12% above the host's phonon bands", "shares_of_its_kinetic_energy": {"H#1": 0.87, "O#7": 0.04}, "moves_for_a_longest_of_1": {"H#1": "0.91 -0.30 0.28", "O#7": "-0.03 -0.02 -0.04"}, "changes_of_bonds_with_those_moves": {"H#1–Ta#2": -0.11, "H#1–O#3": -0.14, "H#1–Hf#4": -0.69, "H#1–O#5": -0.28, "H#1–Hf#6": 0.24, "H#1–O#7": 0.82}, "isotopes_in_r²SCAN": [{"change": "D in place of H at H#1", "no_value": "It then mixes with other modes, or no longer counts as local."}], "by_method_cm⁻¹": {"r²SCAN": 879, "HSE06": 880, "PBEsol": 841, "RPBE": 851}, "methods'_range_as_%_of_their_mean": 4.5}], "light_atoms_in_r²SCAN": [{"atom": "H#1", "neighbours_Å": {"Ta#2": 1.778, "O#3": 2.063, "Hf#4": 2.097, "O#5": 2.127, "Hf#6": 2.142, "O#7": 2.196}, "principal_axes": [{"axis": "0.23 0.94 0.26", "force_constant_eV/Å²": 13.3, "own_wavenumber_cm⁻¹": 1892, "quartiles_cm⁻¹": [1900, 1900, 1900]}, {"axis": "0.29 0.19 -0.94", "force_constant_eV/Å²": 6.35, "own_wavenumber_cm⁻¹": 1309, "quartiles_cm⁻¹": [1330, 1330, 1330]}, {"axis": "0.93 -0.29 0.23", "force_constant_eV/Å²": 2.64, "own_wavenumber_cm⁻¹": 843, "quartiles_cm⁻¹": [880, 880, 880]}], "harmonic_zero_point_energy_saved_by_D_meV": 73}], "bonds_by_method_Å": {"H#1–Ta#2": {"r²SCAN": 1.778, "HSE06": 1.781, "PBEsol": 1.791, "RPBE": 1.782}}, "host_crystal": {"primitive_cell_Å": ["0.0000 5.0301 0.0000", "0.0000 0.0000 5.0588", "5.2461 0.0000 0.0000"], "supercell_matrices": {"96 sites": [[0, 0, 2], [1, 2, 0], [-2, 0, 1]]}}, "run_times": ["r²SCAN relaxation, force constants and local modes, in VASP, in the small cell (97 atoms): 2,917 s on 16 vCPUs (AMD EPYC).", "HSE06 relaxation and displacements, in VASP, in the small cell (97 atoms): 6,602 s on 32 vCPUs (AMD EPYC).", "PBEsol relaxation and displacements, in VASP, in the small cell (97 atoms): 1,213 s on 16 vCPUs (Intel Xeon).", "RPBE relaxation and displacements, in VASP, in the small cell (97 atoms): 1,394 s on 16 vCPUs (AMD EPYC).", "r²SCAN single point at another spin, in VASP, in the small cell (97 atoms): 193 s on 32 vCPUs (Intel Xeon)."]}